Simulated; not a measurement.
{"formula": "CaHfTi2O7", "space_group": "P-1", "property": "band gap", "method": {"name": "HSE06, without phonons or spin–orbit coupling, but for the values that name the coupling", "program": "dft"}, "notes": ["HSE06's band edges were sought on its k-mesh, at points where the ground state's bands lie at or near their edges, and where its own levels pointed to a narrower gap. So a place that symmetry doesn't fix is usually taken from those bands, and is only rough.", "The change that spin–orbit coupling makes to the gap is from HSE06 made self-consistent with it.", "Coordinates of k are in the reciprocal axes of the conventional cell."], "structure": {"cell": {"a": 7.188, "b": 7.216, "c": 11.335, "alpha": 81.03, "beta": 80.87, "gamma": 60.64}, "sites": [["Ca", "2i", 0.0002, 0.2451, 0.0095], ["Ca", "2i", 0.2527, 0.4995, 0.4998], ["Hf", "2i", 0.2544, 0.9989, 0.4756], ["Hf", "2i", 0.4993, 0.7551, 0.9739], ["Ti", "2i", 0.0838, 0.4774, 0.2531], ["Ti", "2i", 0.1272, 0.8768, 0.2454], ["Ti", "2i", 0.3589, 0.6341, 0.7475], ["Ti", "2i", 0.374, 0.1287, 0.7515], ["O", "2i", 0.0381, 0.882, 0.4178], ["O", "2i", 0.0666, 0.2226, 0.7858], ["O", "2i", 0.0775, 0.838, 0.7825], ["O", "2i", 0.1111, 0.3256, 0.4015], ["O", "2i", 0.1655, 0.3927, 0.1032], ["O", "2i", 0.2111, 0.8764, 0.0706], ["O", "2i", 0.2444, 0.4458, 0.7219], ["O", "2i", 0.2991, 0.5553, 0.2784], ["O", "2i", 0.3397, 0.9248, 0.2933], ["O", "2i", 0.3774, 0.1166, 0.5823], ["O", "2i", 0.3798, 0.705, 0.5734], ["O", "2i", 0.3808, 0.1247, 0.9207], ["O", "2i", 0.3841, 0.5344, 0.9163], ["O", "2i", 0.4438, 0.8353, 0.792]], "relaxed_in": "r²SCAN", "starting_structure": "a guess, made by putting other elements into another crystal's structure, and relaxing or resizing it with learned potentials"}, "values": {"band_gap_eV": 4.63, "gap_type": "indirect, but nearly direct", "valence_top_at": "zone-boundary point k = (0.5, 0.5, 0.5)", "conduction_bottom_at": "near k = (0.56, 0.22, 0.11)", "least_direct_gap_eV": 4.66, "least_direct_gap_at": "zone-boundary point k = (0.5, 0, 0)", "band_gap_with_spin_orbit_eV": 4.62, "gap_type_with_spin_orbit": "indirect", "least_direct_gap_with_spin_orbit_eV": 4.66}, "ground_state": {"method": "r²SCAN", "program": "dft", "energy_above_hull_meV_per_atom": 0, "band_gap_eV": 3.4, "band_gap_with_spin_orbit_eV": 3.39, "magnetic_order": "none"}, "notes_on_the_results": {"on_the_method": {"known_error": "In our tests on 35 oxides of early transition metals to which it gave over 4 eV, HSE06's gap was always wider than the measured one, mostly an edge of absorption, by 1.0 eV on average."}}, "run_times": {"this_property": ["HSE06 single point with band energies, 2 runs (44 atoms, 12 k-points): 53 s (bands at 3 k-points) and 82 s (bands at 9 k-points) on 16 vCPUs (AMD EPYC).", "HSE06+SOC single point with band energies (44 atoms, 12 k-points, bands at 3 k-points): 6.3 min on 32 vCPUs (AMD EPYC).", "Together these used 4.0 vCPU-hours."]}}